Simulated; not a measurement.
{"title": "Diffusion of W through Ti₅Si₃, as an interstitial", "series": ["Guests in Ti₅Si₃, between the sites", "W in silicides, between the sites"], "method": "Plane-wave PAW DFT in our DFT code, in a neutral periodic cell of the ideal crystal, of fixed size, at 0 K, with no zero-point energy or spin–orbit coupling. The learned potential PET-OMat-S 1.0 proposed starting structures, and gives none of the values. r²SCAN relaxed them with quicker settings: a 2×2×2 k-mesh, a smearing of 0.2 eV, coarser grids, larger cores for a host's late metals, and plane waves that fade out around 390 eV. r²SCAN's energies are single points at those structures, on a 5×5×5 mesh (interpolated from a coarser one) with that cutoff at 390 eV and a search for lower electronic and magnetic states, and are extrapolated from a smearing of 0.1 eV to none. PBEsol, RPBE and optB86b-vdW gave single points on the coarse mesh, with spin only where r²SCAN has moments and with those structures stretched to each one's own lattice, and take r²SCAN's correction for the mesh.", "search": "The potential found 16 forms and tried 71 paths between them. r²SCAN then made 21 relaxations, screened the saddles that could matter by single points, and made 8 climbing-image elastic bands, from bent starts. No saddle's vibrations were calculated. The search lets the guest push out a host atom that stays near, but adds no other defect to the ideal crystal. This is diffusion through the perfect lattice, while in a real film grain boundaries are often much faster.", "definitions": "The migration barrier is the highest saddle of the lowest path found on which the guest can travel without end, over the defect's lowest form. The highest saddle over the guest's own element is the solution energy plus the barrier. The guest comes from body-centred cubic W. A relaxation volume is by how much the defect would swell the crystal at a fixed shape (which the bulk modulus also assumes), and directions are on the conventional cell's three axes.", "known_errors": "Interstitials' barriers in compounds haven't been checked against measurements. In tests, a final mesh 1.6 times as dense moved 9 barriers by 0.01 eV on average (0.4% of their size, and 0.03 eV at most), and 21 vacancies' formation energies by 0.03 eV on average (1.4% of their size, and 0.13 eV at most). Cells of twice the size moved 14 barriers by 0.09 eV on average (3.0% of their size, and 0.39 eV at most), and 12 vacancies' formation energies by 0.07 eV on average (2.3% of their size, and 0.29 eV at most). VASP in our DFT code's place moved 7 barriers by 0.01 eV on average (0.3% of their size, and 0.02 eV at most), and 4 vacancies' formation energies by 0.01 eV on average (0.3% of their size, and 0.02 eV at most). The search can miss a lower path or form. Of 53 routes that a test searched again, twice as hard and with other potentials, 4 ended with a saddle or a resting form over 0.1 eV lower, and 2 with one that much higher, by up to 23% of the barrier. ", "host": {"name": "Ti₅Si₃", "structure": "Mn₅Si₃ type", "space_group": "P6_3/mcm (193)", "r²SCAN lattice constants, Å": [7.444, 7.444, 5.113], "r²SCAN bulk modulus, GPa": 148, "supercell": "144 sites, at least 12.89 Å from their images", "formation energy, eV per atom": {"r²SCAN": -0.81, "PBEsol": -0.84, "RPBE": -0.75, "optB86b-vdW": -0.78}, "r²SCAN chemical potentials, in eV from the pure elements'": {"Ti-rich": {"Ti": 0.0, "Si": -2.17}, "Si-rich": {"Ti": -1.3, "Si": 0.0}}}, "values": {"migration barrier, eV": {"r²SCAN": 0.9, "PBEsol": 0.83, "RPBE": 0.99, "optB86b-vdW": 0.86}, "solution energy, eV": {"r²SCAN": 3.14, "PBEsol": 2.86, "RPBE": 2.85, "optB86b-vdW": 2.73}, "highest saddle over the guest's own element, eV": {"r²SCAN": 4.05, "PBEsol": 3.69, "RPBE": 3.83, "optB86b-vdW": 3.59}, "directions": "That barrier is for travel along [0 0 1] or any equivalent.", "migration barrier in all three dimensions, eV": {"r²SCAN": 2.9, "PBEsol": 3.06, "RPBE": 2.8, "optB86b-vdW": 3.04}, "with the guest never resting on a host atom's site": {"lowest such form over the lowest of all, eV": {"r²SCAN": 0.31, "PBEsol": 0.31, "RPBE": 0.42, "optB86b-vdW": 0.32}, "migration barrier from that form, eV": {"r²SCAN": 0.59, "PBEsol": 0.52, "RPBE": 0.57, "optB86b-vdW": 0.54}}, "agreement": "r²SCAN, PBEsol, RPBE and optB86b-vdW put the migration barrier from 0.83 to 0.99 eV, a spread of 18% of r²SCAN's value."}, "rates": {"about": "Each is log₁₀ of a rate in s⁻¹, as ν exp(−E/kT) with that functional's energy. ν is 3.2 THz, the frequency in a sine-shaped well of the limiting hop's r²SCAN height, length and mass. That leaves out the entropy and the number of equivalent hops, which can add two or more decades, and an error of 0.1 eV is 0.75 decades at 400 °C.", "one interstitial's passages over the highest saddle": {"100 °C": {"r²SCAN": 0.3, "PBEsol": 1.3, "RPBE": -0.8, "optB86b-vdW": 0.8}, "400 °C": {"r²SCAN": 5.7, "PBEsol": 6.3, "RPBE": 5.1, "optB86b-vdW": 6.0}, "800 °C": {"r²SCAN": 8.3, "PBEsol": 8.6, "RPBE": 7.9, "optB86b-vdW": 8.4}}}, "the lowest form, in r²SCAN": {"form": "The guest is on a site of Si, 0.08 Å from its centre. An atom of Si (3.2 Å from the guest) lies off the sites, 2.39 Å from an atom of Ti.", "guest's nearest atoms' distances, Å": {"Ti": [2.64, 2.64, 2.64, 2.64, 2.67, 2.67, 2.71, 2.88, 2.93], "Si": [2.83, 2.83, 3.17]}, "guest's moment, μB": 0.0, "relaxation volume, Å³": 17.8, "atoms around the guest (x y z from it, Å)": "Ti 0.74 2.19 -1.27; Ti 0.71 2.18 1.30; Ti 0.74 -2.19 -1.27; Ti 0.71 -2.18 1.30; Ti -2.04 1.72 0.17; Ti -2.03 -1.72 0.17; Ti 2.71 0.00 0.03; Si 1.48 0.00 2.41; Si 1.53 0.00 -2.38; Ti -1.17 0.00 2.63; Ti -1.03 0.00 -2.75; Si -2.91 0.00 -1.25"}, "the highest saddle, in r²SCAN": {"on a hop in which": "the guest moves 1.3 Å", "guest's nearest atoms' distances, Å": {"Ti": [2.26, 2.33, 2.33, 2.79, 2.79, 2.85], "Si": [2.84, 2.85]}, "guest's moment, μB": 0.0, "relaxation volume, Å³": 17.4, "atoms around the guest (x y z from it, Å)": "Ti -1.11 1.92 -0.43; Ti 2.28 -0.12 -0.44; Ti -1.04 -2.04 -0.44; Ti 0.96 1.52 2.14; Ti -1.80 -0.07 2.14; Si 1.47 2.40 -0.41; Ti 0.95 -1.65 2.11; Si -2.82 -0.08 -0.41; Si 1.51 -2.62 -0.41; Ti 0.96 1.52 -2.90; Ti -1.80 -0.07 -2.90; Ti 0.96 -1.68 -2.90"}, "path": {"about": "Energies here are r²SCAN's with the quicker settings, over form A, which is the lowest with the final ones. These hops can be repeated without end, and each round advances the guest by 2.56 Å along [0 0 1] on average.", "forms": {"A": {"energy, eV": 0.0, "form": "The guest is on a site of Si, 0.08 Å from its centre. An atom of Si (3.2 Å from the guest) lies off the sites, 2.39 Å from an atom of Ti."}, "B": {"energy, eV": 0.3, "form": "The guest lies off the sites, 2.25 Å from the nearest."}, "C": {"energy, eV": 0.87, "form": "The guest lies off the sites, 1.66 Å from the nearest."}}, "hops": [{"from": "B", "to": "C", "in which": "the guest moves 1.3 Å", "top, eV": 0.96}, {"from": "C", "to": "B", "in which": "the guest moves 1.3 Å", "top, eV": 0.96}]}, "run_times": ["r²SCAN relaxation of the perfect supercell, in our DFT code (144 atoms): 132 s on 16 vCPUs (AMD EPYC).", "r²SCAN single points at the full cutoff, on the fine mesh with a search for lower electronic states, and on the coarse mesh, in our DFT code, 5 runs (144 to 145 atoms): 1,046 to 5,853 s each on 32 vCPUs (AMD EPYC, Intel Xeon).", "single points in PBEsol, RPBE, optB86b-vdW, in our DFT code, 2 runs (144 to 145 atoms): 230 to 5,202 s each on 8 vCPUs (AMD EPYC).", "relaxations of a reference crystal or molecule in each functional, in our DFT code, 8 runs (1 to 16 atoms): 4 to 34 s each on 8 vCPUs (AMD EPYC).", "a search for forms and paths with the learned potential PET-OMat-S 1.0, which only proposes structures (145 atoms): 1,668 s on 8 vCPUs (Intel Xeon).", "a stretch of the search for the lowest path, which is many r²SCAN relaxations and elastic bands, in our DFT code, 6 runs (145 atoms): 2 to 3,844 s each on 16 vCPUs (AMD EPYC, Intel Xeon)."]}